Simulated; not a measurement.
{"formula": "MgRu3B4", "space_group": "Cmcm", "property": "orbital make-up of the electronic states", "method": {"name": "r²SCAN, with Löwdin's projections of the states", "program": "our DFT code", "known_error": "In our tests on 61 crystals, our DFT code and VASP agreed within 0.05 eV on a centre and 1 point on a share nine times in ten, but another choice of orbitals often changes a share by 10 to 60% of itself, and typically moves a centre by 0.1 eV, or by 0.3 for an early metal's d and 0.7 for a metal's p."}, "notes": ["Our DFT code projects the states on free atoms' orbitals, made orthogonal by Löwdin's method, and our own script averages over energy, so counts and shares are approximate.", "A shell's centre is the mean energy of the middle 80% of its filled states, over all its element's atoms, and its marks are the means around their 10% and 90% points. Its count includes its share of the bonds, so a formally empty shell has one too.", "Energies are from the Fermi level, and states are counted down to −12 eV, or −17 for B 2p. A shell may have gaps between its marks, so its centre is a mean and needn't be a level. Weight in a distant band can pull a mark far out, and the centre too.", "Densities of states are of both spins, and are converged to about 5%, except beside narrow peaks and in dips. Those at the Fermi level are averaged over about 0.1 eV, so beside a steep edge they take in its tail.", "The rest of the states lies in shells that aren't named, such as most elements' outer s, or in no orbital, as between the atoms. Most metals' empty p shells aren't projected on, so their neighbours' counts and shares take in part of that weight."], "values": {"filled_shells": {"Ru 4d": {"electrons_per_atom": 7.2, "centre_eV": -3.31, "lower_mark_eV": -6.8, "upper_mark_eV": -0.9}, "B 2p": {"electrons_per_atom": 2.4, "centre_eV": -4.53, "lower_mark_eV": -8.9, "upper_mark_eV": -1.4}}, "states_at_the_fermi_level_per_eV_per_atom": 0.37, "mean_states_per_eV_per_atom_in_ranges_from_the_fermi_level": {"−1.5 to 0 eV": 0.45, "−0.3 to 0 eV": 0.37, "0 to 0.3 eV": 0.33, "0 to 1.5 eV": 0.2}, "shares_at_the_fermi_level_percent": {"Ru 4d": 71, "B 2p": 20, "the rest": 9}, "states_at_the_fermi_level_per_eV_per_atom_of_its_element": {"Ru 4d": 0.7, "B 2p": 0.15}}, "structure": {"cell": {"a": 2.893, "b": 11.776, "c": 9.685}, "sites": [["Mg", "4a", 0, 0, 0], ["Ru", "4c", 0, 0.4801, 0.25], ["Ru", "8f", 0, 0.3032, 0.6069], ["B", "4c", 0, 0.1226, 0.25], ["B", "4c", 0, 0.843, 0.25], ["B", "8f", 0, 0.3369, 0.1118]], "relaxed_in": "r²SCAN", "starting_structure": "a guess, made by putting other elements into another crystal's structure, and relaxing or resizing it with learned potentials"}, "ground_state": {"method": "r²SCAN", "program": "our DFT code", "energy_above_hull_meV_per_atom": 17, "magnetic_order": "none"}, "notes_on_the_results": {"notes": ["Within 1.5 eV of the Fermi level the density of states, per eV and atom and averaged over about 0.1 eV, is highest (0.56) at −1.10 eV. Within 1.5 eV of the Fermi level it is lowest (0.087) at +0.95 eV."]}, "run_times": {"this_property": ["Our DFT code, r²SCAN single point with density of states (16 atoms, 676 k-points, 3,703-point k-mesh for the density of states): 56 s on 16 vCPUs (AMD EPYC)."]}}